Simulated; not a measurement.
{"material": "Cmm2 V₂MoO₈(010) on P4mm BaTiO₃(110)", "family": "junctions of semiconductors and insulators", "design": {"substrate": "BaTiO3", "film": "V2MoO8", "fit": 1}, "method": "One abrupt interface between two stoichiometric slabs in vacuum, at 0 K, with the film strained to the substrate. Indices are on the axes of each space group's standard setting. Each crystal was relaxed beforehand in r²SCAN+rVV10 in VASP. The learned potential PET-MAD ranked its faces and endings, and with D3 chose the arrangement, and but for magnetic metals and some other magnets set the film's thinning and inner displacements and each slab's far face, which DFT holds as they are. r²SCAN+rVV10 in our DFT code (PAW, 480 eV, dipole correction) relaxed up to 6 Å on each side of the interface, and the same atoms of each slab alone, for up to three pairs of endings. The values are those of the pair with the highest work of separation less the cost of its two cuts, which is the potential's less what the bare slabs gain in DFT. Band edges are those of the unstrained bulk crystals in HSE06, plus any spin–orbit shift, lined up by the atoms' potentials in each slab's middle, and followed to the interface along any field there. The spin–orbit shifts of BaTiO₃ and V₂MoO₈ are from r²SCAN in VASP. A bare slab's levels follow its field only until a band edge reaches the Fermi level, but the dipole follows it all the way, as the joined cell's levels do.", "check_against_measurements": {"summary": "The valence offsets were compared with published measurements on 103 pairs, whatever face was measured, and the conduction offsets on 40, many of them derived from measured gaps. They were 0.91 and 0.93 eV off (root mean square). Half of the valence offsets were within 0.38 eV, but 19 missed by over 1 eV, and the worst by 3.9 eV. Sorted afterwards, those with a face that is said to be made neutral by a partly filled plane, or with a warning of a field, did no better than predicting no change, and those with a gap of over 6 eV were about 1.2 eV off. The work and the dipole are unchecked. About a fifth of the library was added after this comparison: most of its magnets, ordered alloys and semimetals, every crystal of over 24 atoms, and those with Pr, Nd or a noble gas.", "properties": {"valence offset": {"bar": "missed, with a mean error in a change of 0.92 eV, against a bar of 0.35 and 1.76 for predicting no change", "least_change_taken_as_resolved": "0.95 eV"}, "conduction offset": {"bar": "missed, with a mean error in a change of 0.70 eV, against a bar of 0.35 and 1.42 for predicting no change", "least_change_taken_as_resolved": "0.95 eV"}}}, "known_limit": "Our DFT code often warns that a k-mesh, which is shifted off Γ, lacks the crystal's symmetry. For 107 bulk crystals with that warning, the HSE06 gaps were within 0.1 eV of VASP's. Its effect on the slabs is untested.", "warnings": ["Nothing tests how far the two crystals would react in time, or whether this interface could be grown. Other faces, endings or oxygen contents can give very different values."], "caution": "Some of these results are doubtful; see the notes after them.", "substrate": {"formula": "BaTiO3", "space_group": "P4mm", "lattice_lengths_A": [3.976, 3.976, 4.038], "face": "(110)", "cells_in_the_ending": 1, "outer_planes_before_relaxing": "O, BaTiO at 1.4 Å, O₂ at 2.8 Å (the cut goes through a plane of O₂, and leaves it partly filled, with O)", "on_the_relaxed_bare_face": "each element's outermost atom lies at a depth of 0.0 Å for O, 1.0 Å for Ba and 1.2 Å for Ti", "hse06_gap_eV": 3.28, "r2scan_rvv10_gap_without_spin_orbit_coupling_eV": 2.21, "spin_orbit_coupling_included": true, "bare_ionisation_energy_eV": 6.91, "bare_electron_affinity_eV": 3.62}, "film": {"formula": "V2MoO8", "space_group": "Cmm2", "lattice_lengths_A": [3.654, 19.198, 3.999], "face": "(010)", "cells_in_the_ending": 1, "outer_planes_before_relaxing": "O, VO at 0.4 Å, O at 2.1 Å", "on_the_relaxed_bare_face": "each element's outermost atom lies at a depth of 0.0 Å for O, 0.4 Å for V and 4.0 Å for Mo", "note": "The lattice lengths are the unstrained crystal's, and the bare levels the strained film's.", "hse06_gap_eV": 1.95, "r2scan_rvv10_gap_without_spin_orbit_coupling_eV": 1.01, "spin_orbit_coupling_included": true, "bare_ionisation_energy_eV": null, "bare_electron_affinity_eV": null}, "fit": "3 cells of V₂MoO₈(010) on 2 of BaTiO₃(110), with [001] along [001], in 45.4 Å² and 169 atoms; the film is strained by +2.6% and +1.0% in the plane and −1.5% along its normal", "values": {"valence_offset_eV": 0.16, "conduction_offset_eV": -1.18, "work_of_separation_J_per_m2": null, "shortest_distance_across_A": 1.79, "interface_dipole_eV": 1.46, "alignment": "straddling (type I), with the lower conduction edge in V₂MoO₈ and the higher valence edge in V₂MoO₈"}, "standard_errors": {"valence_offset_eV": 0.06, "conduction_offset_eV": 0.06, "interface_dipole_eV": 0.06}, "definitions": {"valence_offset_eV": "The film's valence edge less the substrate's.", "conduction_offset_eV": "The film's conduction edge less the substrate's.", "work_of_separation_J_per_m2": "The energy to part the interface into two relaxed slabs, with the film still strained.", "shortest_distance_across_A": "The shortest distance between an atom of the substrate and one of the film.", "interface_dipole_eV": "How far joining raises the film's levels against the substrate's, from where a common vacuum level puts them.", "standard_errors": "Rough allowances for tied endings, a field in a slab, charge in r²SCAN's bands or a semimetal's gap on the k-mesh. They aren't statistical, and leave out the method's own error."}, "search": ["BaTiO₃ ends, before relaxing and in one cell of its face, in O, BaTiO at 1.4 Å, O₂ at 2.8 Å (the cut goes through a plane of O₂, and leaves it partly filled, with O)", "V₂MoO₈ ends, before relaxing and in one cell of its face, in O, VO at 0.4 Å, O at 2.1 Å"], "other_endings": [], "bonding": "shortest distance across 1.79 Å (V–O, the film's atom first); contacts within 1.17 times their covalent radii and 0.7 Å of both atoms' shortest: V–O 4.4 per nm² at 1.79–1.85 Å, O–Ti 2.2 per nm² at 1.95 Å, O–Ba 13.2 per nm² at 2.63–3.03 Å", "structure": {"cell_A": [[4.038, 0.0, 0.0], [0.0, 11.246, 0.0], [0.0, 0.0, 60.48]], "symbols": "O Ba Ti O O O Ba Ti O O O Ba Ti O O O Ba Ti O O O Ba Ti O O O Ba Ti O O O Ba Ti O O O Ba Ti O O O Ba Ti O O O Ba Ti O O O Ba Ti O O O Ba Ti O O O Ba Ti O O O Ba Ti O O O V O O Mo O O O O V O O V O O Mo O O O O V O O V O O Mo O O O O V O O V O O Mo O O O O V O O V O O Mo O O O O V O O V O O Mo O O O O V O O V O O Mo O O O O V O O V O O Mo O O O O V O O V O O Mo O O O O V O", "substrate_atoms": 70, "positions_from_the_learned_potential_A": [[1.97, 1.4, 6.56], [4.04, 11.24, 7.59], [2.06, 2.59, 7.83], [3.96, 2.93, 7.75], [1.96, 4.35, 9.07], [1.98, 1.46, 9.24], [0.02, 2.79, 10.58], [2.1, 11.16, 10.54], [3.95, 11.24, 10.54], [1.97, 1.41, 11.97], [1.97, 4.22, 11.97], [0.01, 0.0, 13.37], [2.09, 2.81, 13.37], [3.95, 2.81, 13.37], [1.97, 4.22, 14.78], [1.97, 1.41, 14.78], [0.01, 2.81, 16.18], [2.09, 0.0, 16.18], [3.95, 0.0, 16.18], [1.97, 1.41, 17.59], [1.97, 4.22, 17.59], [0.01, 0.0, 19.0], [2.09, 2.81, 19.0], [3.95, 2.81, 19.0], [1.97, 4.21, 20.4], [1.97, 1.43, 20.39], [0.02, 2.81, 21.74], [2.11, 11.17, 21.83], [3.94, 0.02, 21.81], [1.96, 1.4, 23.26], [1.93, 4.28, 23.29], [0.01, 0.04, 24.98], [2.11, 2.76, 24.42], [3.93, 2.88, 24.52], [1.92, 1.84, 26.14], [1.97, 7.02, 6.56], [4.04, 5.62, 7.59], [2.06, 8.22, 7.83], [3.96, 8.55, 7.75], [1.96, 9.98, 9.07], [1.98, 7.08, 9.24], [0.02, 8.41, 10.58], [2.1, 5.54, 10.54], [3.95, 5.61, 10.54], [1.97, 7.03, 11.97], [1.97, 9.84, 11.97], [0.01, 5.62, 13.37], [2.09, 8.43, 13.37], [3.95, 8.43, 13.37], [1.97, 9.84, 14.78], [1.97, 7.03, 14.78], [0.01, 8.43, 16.18], [2.09, 5.62, 16.18], [3.95, 5.62, 16.18], [1.97, 7.03, 17.59], [1.97, 9.84, 17.59], [0.01, 5.62, 19.0], [2.09, 8.43, 19.0], [3.95, 8.43, 19.0], [1.98, 9.85, 20.39], [1.97, 7.04, 20.38], [0.03, 8.44, 21.82], [2.1, 5.67, 21.83], [3.93, 5.62, 21.81], [1.97, 7.04, 23.14], [1.96, 9.89, 23.17], [3.99, 5.62, 24.76], [2.15, 8.43, 24.61], [3.94, 8.46, 24.5], [1.97, 7.01, 25.83], [2.21, 0.61, 53.92], [1.9, 10.24, 53.55], [0.31, 2.58, 53.81], [2.05, 2.66, 51.8], [1.69, 2.88, 49.94], [0.01, 2.77, 49.94], [2.01, 0.86, 49.93], [2.04, 10.17, 48.08], [0.05, 2.56, 46.37], [1.63, 2.77, 46.35], [1.94, 0.77, 46.0], [1.95, 2.64, 44.42], [1.63, 0.89, 44.05], [0.05, 0.67, 44.04], [2.05, 0.8, 42.33], [1.68, 1.01, 40.47], [0.01, 0.79, 40.48], [2.01, 2.72, 40.48], [2.04, 0.8, 38.62], [0.05, 0.68, 36.91], [1.63, 0.89, 36.89], [1.94, 2.64, 36.54], [1.95, 0.77, 34.96], [1.63, 10.26, 34.6], [0.05, 2.55, 34.58], [2.05, 2.68, 32.87], [1.66, 2.88, 31.03], [3.99, 2.79, 31.0], [1.97, 0.9, 31.16], [2.09, 10.54, 29.19], [4.03, 3.0, 27.5], [1.59, 3.0, 27.47], [2.03, 9.88, 25.9], [2.21, 8.11, 53.92], [1.9, 6.49, 53.55], [0.31, 10.07, 53.81], [2.05, 10.16, 51.8], [1.69, 10.38, 49.94], [0.01, 10.27, 49.94], [2.01, 8.36, 49.93], [2.04, 6.42, 48.08], [0.05, 10.06, 46.37], [1.63, 10.27, 46.35], [1.94, 8.26, 46.0], [1.95, 10.14, 44.42], [1.63, 8.39, 44.05], [0.05, 8.17, 44.04], [2.05, 8.3, 42.33], [1.68, 8.5, 40.47], [0.01, 8.29, 40.48], [2.01, 10.22, 40.48], [2.04, 8.3, 38.62], [0.05, 8.18, 36.91], [1.63, 8.39, 36.89], [1.94, 10.14, 36.54], [1.95, 8.26, 34.96], [1.63, 6.51, 34.6], [0.05, 10.05, 34.58], [2.05, 10.17, 32.87], [1.7, 10.42, 31.03], [0.0, 10.25, 31.02], [2.0, 8.35, 30.86], [2.01, 6.04, 29.23], [0.03, 10.13, 27.53], [1.62, 9.76, 27.67], [1.78, 8.15, 28.02], [2.21, 4.36, 53.92], [1.9, 2.74, 53.55], [0.31, 6.33, 53.81], [2.05, 6.41, 51.8], [1.69, 6.63, 49.94], [0.01, 6.52, 49.94], [2.01, 4.61, 49.93], [2.04, 2.67, 48.08], [0.05, 6.31, 46.37], [1.63, 6.52, 46.35], [1.94, 4.52, 46.0], [1.95, 6.39, 44.42], [1.63, 4.64, 44.05], [0.05, 4.42, 44.04], [2.05, 4.55, 42.33], [1.68, 4.75, 40.47], [0.01, 4.54, 40.48], [2.01, 6.47, 40.48], [2.04, 4.55, 38.62], [0.05, 4.43, 36.91], [1.63, 4.64, 36.89], [1.94, 6.39, 36.54], [1.95, 4.52, 34.96], [1.63, 2.76, 34.6], [0.05, 6.3, 34.58], [2.05, 6.43, 32.87], [1.69, 6.62, 31.04], [4.02, 6.55, 31.04], [1.98, 4.59, 31.14], [2.0, 2.67, 29.16], [0.0, 6.25, 27.48], [1.61, 6.33, 27.55], [1.95, 4.59, 26.74]], "relaxed_positions_A": [[1.97, 1.4, 6.56], [4.04, 11.24, 7.59], [2.06, 2.59, 7.83], [3.96, 2.93, 7.75], [1.96, 4.35, 9.07], [1.98, 1.46, 9.24], [0.02, 2.79, 10.58], [2.1, 11.16, 10.54], [3.95, 11.24, 10.54], [1.97, 1.41, 11.97], [1.97, 4.22, 11.97], [0.01, 0.0, 13.37], [2.09, 2.81, 13.37], [3.95, 2.81, 13.37], [1.97, 4.22, 14.78], [1.97, 1.41, 14.78], [0.01, 2.81, 16.18], [2.09, 0.0, 16.18], [3.95, 0.0, 16.18], [1.97, 1.41, 17.59], [1.97, 4.22, 17.59], [0.01, 0.0, 19.0], [2.09, 2.81, 19.0], [3.95, 2.81, 19.0], [1.97, 4.22, 20.42], [1.97, 1.43, 20.41], [0.02, 2.81, 21.75], [2.11, 11.18, 21.82], [3.94, 0.02, 21.82], [1.97, 1.4, 23.27], [1.93, 4.27, 23.3], [0.0, 0.04, 24.98], [2.1, 2.76, 24.44], [3.93, 2.87, 24.53], [1.92, 1.82, 26.15], [1.97, 7.02, 6.56], [4.04, 5.62, 7.59], [2.06, 8.22, 7.83], [3.96, 8.55, 7.75], [1.96, 9.98, 9.07], [1.98, 7.08, 9.24], [0.02, 8.41, 10.58], [2.1, 5.54, 10.54], [3.95, 5.61, 10.54], [1.97, 7.03, 11.97], [1.97, 9.84, 11.97], [0.01, 5.62, 13.37], [2.09, 8.43, 13.37], [3.95, 8.43, 13.37], [1.97, 9.84, 14.78], [1.97, 7.03, 14.78], [0.01, 8.43, 16.18], [2.09, 5.62, 16.18], [3.95, 5.62, 16.18], [1.97, 7.03, 17.59], [1.97, 9.84, 17.59], [0.01, 5.62, 19.0], [2.09, 8.43, 19.0], [3.95, 8.43, 19.0], [1.98, 9.85, 20.4], [1.97, 7.03, 20.39], [0.02, 8.44, 21.81], [2.1, 5.66, 21.82], [3.93, 5.62, 21.82], [1.96, 7.04, 23.15], [1.95, 9.88, 23.18], [3.99, 5.62, 24.75], [2.14, 8.44, 24.58], [3.93, 8.45, 24.5], [1.96, 7.0, 25.84], [2.21, 0.61, 53.91], [1.89, 10.24, 53.55], [0.31, 2.58, 53.81], [2.05, 2.66, 51.8], [1.69, 2.88, 49.94], [0.01, 2.77, 49.94], [2.01, 0.86, 49.93], [2.04, 10.17, 48.08], [0.05, 2.56, 46.37], [1.62, 2.77, 46.35], [1.94, 0.77, 46.0], [1.94, 2.64, 44.42], [1.62, 0.89, 44.05], [0.05, 0.67, 44.04], [2.04, 0.8, 42.33], [1.68, 1.01, 40.47], [0.01, 0.79, 40.48], [2.0, 2.72, 40.48], [2.04, 0.8, 38.62], [0.05, 0.68, 36.91], [1.62, 0.89, 36.89], [1.94, 2.64, 36.54], [1.94, 0.77, 34.96], [1.62, 10.26, 34.6], [0.05, 2.55, 34.58], [2.04, 2.68, 32.87], [1.69, 2.9, 31.03], [4.02, 2.83, 30.99], [2.02, 0.93, 31.16], [2.09, 10.55, 29.19], [4.04, 3.0, 27.53], [1.6, 2.98, 27.47], [2.02, 9.87, 25.9], [2.21, 8.11, 53.91], [1.89, 6.49, 53.55], [0.31, 10.07, 53.81], [2.05, 10.16, 51.8], [1.69, 10.38, 49.94], [0.01, 10.27, 49.94], [2.01, 8.36, 49.93], [2.04, 6.42, 48.08], [0.05, 10.06, 46.37], [1.62, 10.27, 46.35], [1.94, 8.26, 46.0], [1.94, 10.14, 44.42], [1.62, 8.39, 44.05], [0.05, 8.17, 44.04], [2.04, 8.3, 42.33], [1.68, 8.5, 40.47], [0.01, 8.29, 40.48], [2.0, 10.22, 40.48], [2.04, 8.3, 38.62], [0.05, 8.18, 36.91], [1.62, 8.39, 36.89], [1.94, 10.14, 36.54], [1.94, 8.26, 34.96], [1.62, 6.51, 34.6], [0.05, 10.05, 34.58], [2.04, 10.17, 32.87], [1.73, 10.45, 31.02], [0.03, 10.31, 31.01], [2.02, 8.38, 30.86], [2.01, 6.05, 29.23], [0.03, 10.17, 27.53], [1.61, 9.76, 27.66], [1.74, 8.15, 28.02], [2.21, 4.36, 53.91], [1.89, 2.74, 53.55], [0.31, 6.33, 53.81], [2.05, 6.41, 51.8], [1.69, 6.63, 49.94], [0.01, 6.52, 49.94], [2.01, 4.61, 49.93], [2.04, 2.67, 48.08], [0.05, 6.31, 46.37], [1.62, 6.52, 46.35], [1.94, 4.52, 46.0], [1.94, 6.39, 44.42], [1.62, 4.64, 44.05], [0.05, 4.42, 44.04], [2.04, 4.55, 42.33], [1.68, 4.75, 40.47], [0.01, 4.54, 40.48], [2.0, 6.47, 40.48], [2.04, 4.55, 38.62], [0.05, 4.43, 36.91], [1.62, 4.64, 36.89], [1.94, 6.39, 36.54], [1.94, 4.52, 34.96], [1.62, 2.76, 34.6], [0.05, 6.3, 34.58], [2.04, 6.43, 32.87], [1.71, 6.65, 31.03], [4.04, 6.59, 31.03], [2.02, 4.62, 31.13], [2.02, 2.65, 29.16], [0.0, 6.21, 27.48], [1.61, 6.32, 27.52], [1.95, 4.57, 26.73]], "largest_force_eV_per_A": 0.05}, "notes_on_the_results": {"warnings": ["BaTiO₃'s bare levels, and so the dipole, are those of its partly filled plane, and may be far from a real surface's. So may the line-up, where the crystals hardly bond.", "The slab of V₂MoO₈ carries a field, by which its levels are put 0.43 eV lower at the interface than in its middle. The values are less sure for that.", "In the slab of V₂MoO₈, the elements' potentials have shifted from the bulk's by amounts that differ by 0.37 eV, and their mean places its edges.", "The joined cell has rearranged, moving an atom of O in V₂MoO₈ by 2.4 Å, and another search could end elsewhere.", "The crystals have begun to react or mix, and the values include that. These atoms have lost at least half of their shortest bonds to their own crystal, and are bonded to the other: 1 O of V₂MoO₈ (from V to Ti)."], "why_null": "Values of work_of_separation_J_per_m2, bare_ionisation_energy_eV and bare_electron_affinity_eV that aren't known to be sound are left out."}, "run_times": ["structure search with the learned potential PET-MAD and D3 (169 atoms): 754 s on 16 vCPUs (AMD EPYC).", "r²SCAN+rVV10 potentials and edges of a bulk crystal in our DFT code, 2 runs (5 to 11 atoms): 7 to 14 s each on 16 vCPUs (Intel Xeon).", "HSE06 band edges of a bulk crystal in our DFT code, 2 runs (5 to 11 atoms): 14 to 19 s each on 16 vCPUs (Intel Xeon).", "r²SCAN+rVV10 relaxation of a slab in our DFT code, 3 runs (70 to 169 atoms): 79 to 506 s each on 16 vCPUs (AMD EPYC).", "r²SCAN+rVV10 single point of a slab in our DFT code, 3 runs (70 to 169 atoms): 39 to 219 s each on 16 vCPUs (AMD EPYC, Intel Xeon).", "HSE06 band edges of BaTiO₃, at listed points and over the zone, in our DFT code (5 atoms): 11 s on 16 vCPUs (AMD EPYC).", "HSE06 band edges of V₂MoO₈, at listed points and over the zone, in our DFT code (11 atoms): 15 s on 16 vCPUs (AMD EPYC)."]}